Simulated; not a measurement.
{"material": "P3₁21 IrGe₄(0001) on P-3m1 HfS₂(0001)", "family": "metals on semiconductors and insulators", "design": {"substrate": "HfS2", "film": "IrGe4", "fit": 1}, "method": "One abrupt interface between two stoichiometric slabs in vacuum, at 0 K, with the film strained to the substrate. Indices are on the axes of each space group's standard setting. Each crystal was relaxed beforehand in r²SCAN+rVV10 in VASP. The learned potential PET-MAD ranked its faces and endings, and with D3 chose the arrangement, and but for magnetic metals and some other magnets set the film's thinning and inner displacements and each slab's far face, which DFT holds as they are. r²SCAN+rVV10 in our DFT code (PAW, 480 eV, dipole correction) relaxed up to 6 Å on each side of the interface, and the same atoms of each slab alone, for up to three pairs of endings. The values are those of the pair with the highest work of separation less the cost of its two cuts, which is the potential's less what the bare slabs gain in DFT. Band edges are those of the unstrained bulk crystals in HSE06, plus any spin–orbit shift from r²SCAN in VASP, lined up by the atoms' potentials in each slab's middle, and followed to the interface along any field there.", "check_against_measurements": {"summary": "The barriers were compared with published measurements on 249 pairs, whatever face was measured and with a pair's two barriers related by its measured gap, and were 0.45 eV off for electrons and 0.53 for holes (root mean square), with the largest misses on wide gaps. Their differences between two substrates under one metal beat predicting none, though for electrons only narrowly without the gaps of over 5 eV, but those between two metals on one substrate didn't: they were 0.44 eV off against 0.38, though 70% of those measured at 0.2 eV or more had the right sign. The works were compared with those of 62 pairs, mostly from liquid drops on ceramics or glass and then raised by 28% (the median by which the solid metals' calculated surface energies exceed their liquids' measured surface tensions), and were 0.76 J/m² too high on average, most of all on nitrides, SiC and diamond, and their differences were worse than predicting none (1.04 against 0.54 J/m²). The dipole is unchecked. Where two metals' barriers were calculated to differ by 0.65 eV or more, the measured difference was typically a third of that, so a ranking of metals is the calculation's, and may not hold in real contacts. The 25 electron barriers that were calculated at 0.6 eV or less, with 1.5 eV or more for holes, were 0.5 eV too low on average. About a fifth of the library was added after this comparison: most of its magnets, ordered alloys and semimetals, every crystal of over 24 atoms, and those with Pr, Nd or a noble gas. Eleven electron barriers with those metals, seven of them Cr's, were then 0.77 eV off, or 0.43 without Cr on BN, which was 2.2 eV too low. Three more were stopped unfinished.", "properties": {"electron barrier": {"bar": "missed, with an error in a change of substrate of 0.63 eV, against a bar of 0.40 and 1.31 for predicting no change", "least_change_taken_as_resolved": "0.65 eV"}, "hole barrier": {"bar": "missed, with an error in a change of substrate of 0.80 eV, against a bar of 0.40 and 1.71 for predicting no change", "least_change_taken_as_resolved": "0.8 eV"}}, "failed": {"a barrier's change between two metals on one substrate": "an error of 0.44 eV, against a bar of 0.40 and 0.38 for predicting no change", "work of separation": "an error in a change of 1.04 J/m², against a bar of 0.45 and 0.54 for predicting no change"}}, "known_limit": "Against measurements of liquid metals on crystals with a gap, this method's works of separation did worse than predicting no change. They are those of ideal, clean faces, and can be many times the measured ones, above all on diamond, SiC and nitrides.", "warnings": ["Nothing tests how far the two crystals would react in time, or whether this interface could be grown. Other faces, endings or oxygen contents can give very different values."], "caution": "Some of these results are doubtful; see the notes after them.", "substrate": {"formula": "HfS2", "space_group": "P-3m1", "lattice_lengths_A": [3.63, 3.63, 5.885], "face": "(0001)", "cells_in_the_ending": 1, "outer_planes_before_relaxing": "S, Hf at 1.4 Å, S at 2.9 Å", "on_the_relaxed_bare_face": "each element's outermost atom lies at a depth of 0.0 Å for S and 1.4 Å for Hf", "hse06_gap_eV": 1.85, "r2scan_rvv10_gap_without_spin_orbit_coupling_eV": 1.33, "spin_orbit_coupling_included": true, "bare_ionisation_energy_eV": 6.81, "bare_electron_affinity_eV": 4.96}, "film": {"formula": "IrGe4", "space_group": "P3_121", "lattice_lengths_A": [6.206, 6.206, 7.779], "face": "(0001)", "cells_in_the_ending": 1, "outer_planes_before_relaxing": "Ge, Ir at 0.4 Å, Ge at 0.8 Å, Ge₂ at 1.7 Å", "on_the_relaxed_bare_face": "each element's outermost atom lies at a depth of 0.0 Å for Ge and 0.6 Å for Ir", "note": "The lattice lengths are the unstrained crystal's, and the bare levels the strained film's.", "bare_work_function_eV": 4.69}, "fit": "1 cell of IrGe₄(0001) on 3 of HfS₂(0001), with [11-20] along [1-100], in 34.2 Å² and 61 atoms; the film is strained by +1.3% and +1.3% in the plane and −0.8% along its normal", "values": {"electron_barrier_eV": 0.22, "hole_barrier_eV": 1.62, "work_of_separation_J_per_m2": 0.8, "shortest_distance_across_A": 2.39, "interface_dipole_eV": -0.49}, "standard_errors": {"electron_barrier_eV": 0.2, "hole_barrier_eV": 0.2, "interface_dipole_eV": 0.2}, "definitions": {"electron_barrier_eV": "The substrate's conduction edge less the Fermi level.", "hole_barrier_eV": "The Fermi level less the substrate's valence edge.", "work_of_separation_J_per_m2": "The energy to part the interface into two relaxed slabs, with the film still strained.", "shortest_distance_across_A": "The shortest distance between an atom of the substrate and one of the film.", "interface_dipole_eV": "How far joining raises the film's levels against the substrate's, from where a common vacuum level puts them.", "standard_errors": "Rough allowances for tied endings, a field in a slab, charge in r²SCAN's bands or a semimetal's gap on the k-mesh. They aren't statistical, and leave out the method's own error."}, "search": ["the learned potential PET-MAD, with D3's dispersion, relaxed 48 placings of 3 pairs of endings, and has a work of separation of 0.87 J/m² for this one", "HfS₂ ends, before relaxing and in one cell of its face, in S, Hf at 1.4 Å, S at 2.9 Å", "IrGe₄ ends, before relaxing and in one cell of its face, in Ge, Ir at 0.4 Å, Ge at 0.8 Å, Ge₂ at 1.7 Å", "IrGe₄ is chiral, and the search may have laid it in either hand"], "other_endings": ["in the same DFT with IrGe₄ ending in Ge₂, Ge at 0.9 Å, Ir at 1.3 Å, Ge at 1.7 Å, which ranks 0.32 J/m² behind: electron barrier 0.27 eV, hole barrier 1.58 eV, dipole −0.66 eV and work of separation 0.45 J/m², with a bare work function of 4.57 eV for IrGe₄ and Ge–S nearest across (its joined cell's furthest atom, of Ge, moved 1.26 Å; less sure, for charge in r²SCAN's own bands, a rearranged joined cell and a rearranged bare slab)", "in the same DFT with IrGe₄ ending in Ge, Ge at 0.9 Å, Ir at 1.3 Å, Ge at 1.7 Å (the cut goes through a plane of Ge₂, and leaves it partly filled, with Ge), which ranks 0.34 J/m² behind: electron barrier 0.25 eV, hole barrier 1.59 eV, dipole −0.61 eV and work of separation 0.43 J/m², with a bare work function of 4.60 eV for IrGe₄ and Ge–S nearest across (its joined cell's furthest atom, of Ge, moved 0.79 Å; less sure, for charge in r²SCAN's own bands)"], "bonding": "shortest distance across 2.39 Å (Ge–S, the film's atom first); contacts within 1.17 times their covalent radii and 0.7 Å of both atoms' shortest: Ge–S 2.9 per nm² at 2.39 Å, Ir–S 2.9 per nm² at 2.40 Å", "structure": {"cell_A": [[0.0, 6.287, 0.0], [-5.445, -3.144, 0.0], [0.0, 0.0, 48.0]], "symbols": "S Hf S S Hf S S Hf S S Hf S S Hf S S Hf S S Hf S S Hf S S Hf S S Hf S S Hf S S Hf S Ge Ge Ge Ir Ge Ge Ge Ge Ir Ge Ge Ge Ge Ir Ge Ge Ge Ge Ir Ge Ge Ge Ge Ir Ge", "substrate_atoms": 36, "positions_from_the_learned_potential_A": [[-1.82, 1.04, 6.78], [-3.64, -0.01, 8.21], [-3.63, 2.09, 9.65], [-1.81, 1.05, 12.66], [-3.63, 0.0, 14.09], [-3.63, 2.1, 15.53], [-1.81, 1.05, 18.54], [-3.63, 0.0, 19.98], [-3.63, 2.1, 21.42], [-1.86, 1.04, 24.34], [-3.67, -0.04, 25.78], [-3.64, 2.12, 27.19], [-3.63, 4.18, 6.78], [-0.01, 6.27, 8.21], [-0.0, 2.09, 9.65], [-3.63, -2.1, 12.66], [0.0, 0.0, 14.09], [-5.44, -1.05, 15.53], [-3.63, -2.1, 18.54], [0.0, 0.0, 19.98], [-5.44, -1.05, 21.42], [-3.65, -2.09, 24.34], [-0.05, 0.05, 25.75], [-0.04, 2.1, 27.27], [-0.0, 4.18, 6.78], [-1.82, 3.13, 8.21], [-1.82, 5.23, 9.65], [-0.0, 4.19, 12.66], [-1.81, 3.14, 14.09], [-1.81, 5.24, 15.53], [-0.0, 4.19, 18.54], [-1.81, 3.14, 19.98], [-1.81, 5.24, 21.42], [-5.43, 1.07, 24.35], [-1.78, 3.15, 25.71], [-1.82, -1.05, 27.26], [-2.08, 0.88, 41.22], [-1.65, 3.53, 41.13], [-4.62, 0.73, 40.25], [-0.28, 1.67, 39.62], [-3.27, -1.7, 39.35], [-2.37, 0.83, 38.5], [-5.31, 2.56, 38.54], [-0.49, 2.9, 37.55], [-1.95, 4.93, 37.16], [-3.35, 2.78, 36.86], [-1.53, 0.87, 35.91], [-4.01, -0.58, 35.9], [-0.72, 4.57, 35.0], [-3.65, 1.62, 34.61], [-4.78, -2.4, 34.27], [-1.95, 0.2, 33.27], [-1.93, 3.02, 33.38], [-4.5, 0.8, 32.38], [-0.2, 1.64, 32.07], [-3.12, -1.68, 31.81], [-2.5, 0.84, 30.5], [-0.0, 5.75, 30.82], [-0.75, 2.87, 30.04], [-1.98, 4.87, 29.65], [-3.46, 2.95, 29.39]], "relaxed_positions_A": [[-1.82, 1.04, 6.78], [-3.64, -0.01, 8.21], [-3.63, 2.09, 9.65], [-1.81, 1.05, 12.66], [-3.63, 0.0, 14.09], [-3.63, 2.1, 15.53], [-1.81, 1.05, 18.54], [-3.63, 0.0, 19.98], [-3.63, 2.1, 21.42], [-1.86, 1.03, 24.36], [-3.65, -0.06, 25.8], [-3.64, 2.11, 27.21], [-3.63, 4.18, 6.78], [-0.01, 6.27, 8.21], [-0.0, 2.09, 9.65], [-3.63, -2.1, 12.66], [0.0, 0.0, 14.09], [-5.44, -1.05, 15.53], [-3.63, -2.1, 18.54], [0.0, 0.0, 19.98], [-5.44, -1.05, 21.42], [-3.65, -2.1, 24.34], [-0.05, 0.02, 25.77], [-0.05, 2.09, 27.28], [-0.0, 4.18, 6.78], [-1.82, 3.13, 8.21], [-1.82, 5.23, 9.65], [0.0, 4.19, 12.66], [-1.81, 3.14, 14.09], [-1.81, 5.24, 15.53], [0.0, 4.19, 18.54], [-1.81, 3.14, 19.98], [-1.81, 5.24, 21.42], [-5.43, 1.06, 24.36], [-1.8, 3.15, 25.72], [-1.83, -1.07, 27.29], [-2.13, 0.86, 41.27], [-1.7, 3.52, 41.18], [-4.67, 0.71, 40.3], [-0.33, 1.66, 39.66], [-3.32, -1.71, 39.4], [-2.42, 0.82, 38.55], [-5.36, 2.55, 38.59], [-0.54, 2.89, 37.59], [-2.0, 4.91, 37.21], [-3.4, 2.77, 36.91], [-1.58, 0.86, 35.96], [-4.06, -0.59, 35.95], [-0.77, 4.56, 35.04], [-3.7, 1.61, 34.66], [-4.83, -2.41, 34.33], [-1.99, 0.2, 33.32], [-1.96, 3.01, 33.4], [-4.54, 0.79, 32.42], [-0.24, 1.62, 32.09], [-3.14, -1.67, 31.84], [-2.41, 0.88, 30.61], [0.03, 5.75, 30.85], [-0.59, 2.96, 30.04], [-1.99, 4.9, 29.67], [-3.4, 2.94, 29.44]], "largest_force_eV_per_A": 0.043}, "notes_on_the_results": {"warnings": ["The Fermi level has reached r²SCAN's own conduction band, whose carriers hold it back, so the barriers are less sure. The edges are read just behind the relaxed atoms.", "Alone, the slab of IrGe₄ has rearranged, moving an atom of Ge by 1.6 Å. Its bare levels are that slab's, and the work is measured against it."]}, "run_times": ["structure search with the learned potential PET-MAD and D3 (61 atoms): 164 s on 16 vCPUs (AMD EPYC).", "r²SCAN+rVV10 potentials and edges of a bulk crystal in our DFT code (3 atoms): 5 s on 16 vCPUs (AMD EPYC).", "HSE06 band edges of a bulk crystal in our DFT code (3 atoms): 8 s on 16 vCPUs (AMD EPYC).", "r²SCAN+rVV10 relaxation of a slab in our DFT code, 7 runs (25 to 61 atoms): 23 to 308 s each on 16 vCPUs (AMD EPYC, Intel Xeon).", "r²SCAN+rVV10 single point of a slab in our DFT code, 7 runs (25 to 61 atoms): 38 to 207 s each on 16 vCPUs (AMD EPYC, Intel Xeon)."]}